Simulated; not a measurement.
{"formula": "Ca5Ag", "space_group": "Pnma", "property": "plasma frequency and Fermi velocity", "method": {"name": "r²SCAN", "program": "The DFT code and BoltzTraP2 26.3.1", "known_error": "In our tests on 28 metals, its plasma frequencies missed the measured ones by 13% in the median and were mostly too high, most of all in the magnets Fe and FeSn, at 1.7 and 2.6 times the measured."}, "notes": ["BoltzTraP2 interpolated the bands from 11550 irreducible k-points. The sums over the Fermi surface are at 300 K, without spin–orbit coupling. The plasma frequency is Drude's, unscreened. All electrons are taken to have one mean free path λ, which isn't calculated. Correlations that make electrons heavier are left out."], "caution": "The crystal's structure or ground state is in some doubt; see the notes after the results.", "structure": {"cell": {"a": 7.859, "b": 16.605, "c": 6.917}, "sites": [["Ca", "4c", 0.1041, 0.25, 0.1443], ["Ca", "8d", 0.041, 0.6379, 0.3358], ["Ca", "8d", 0.182, 0.5588, 0.8455], ["Ag", "4c", 0.2581, 0.25, 0.5505]], "relaxed_in": "r²SCAN", "starting_structure": "a guess, made by putting other elements into another crystal's structure, and relaxing or resizing it with learned potentials"}, "values": {"plasma_frequency_eV": 2.54, "rms_fermi_velocity_1e5_m_per_s": 3.01, "resistivity_times_mean_free_path_1e-16_ohm_m2": 24.8, "lowest_plasma_frequency_eV": 2.47, "highest_plasma_frequency_eV": 2.64, "resistivity_times_mean_free_path_along_best_axis_1e-16_ohm_m2": 23.7, "resistivity_times_mean_free_path_along_worst_axis_1e-16_ohm_m2": 25.4}, "ground_state": {"method": "r²SCAN", "program": "dft", "energy_above_hull_meV_per_atom": 5, "magnetic_order": "none"}, "notes_on_the_results": {"notes": ["The plasma frequency is 2.64 eV along a, 2.51 along c and 2.47 along b, with a root mean square of 2.54. On their own k-mesh, these sums have 1.03 states per eV and atom at the Fermi level.", "The resistivity times λ is 23.7 × 10⁻¹⁶ Ω m² along a, 25.2 along c and 25.4 along b, with a harmonic mean of 24.8.", "The remaining notes are on the crystal's structure and ground state.", "Learned potentials relaxed some other structures of this formula and put them higher, and DFT didn't calculate them, so one may still be lower."]}, "run_times": {"this_property": ["r²SCAN single point with band energies, 29 runs (24 atoms, 60 k-points): from 35 s (bands at 56 k-points) to 7.0 min (bands at 1,155 k-points) on 16 vCPUs, summing to 89 min.", "BoltzTraP2, band interpolation and Boltzmann transport, 6 runs (24 atoms): from 2 s (16 bands, 24 irreducible k-points) to 38 s (16 bands, 2,100 irreducible k-points) on 4 vCPUs, summing to 57 s.", "BoltzTraP2, band interpolation and Boltzmann transport, 2 runs (24 atoms, 16 bands): 3.0 min (5,644 irreducible k-points) and 7.9 min (11,550 irreducible k-points) on 32 vCPUs.", "Together these used 30 vCPU-hours."]}}